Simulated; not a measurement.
{"formula": "PmZnSbO", "space_group": "P4/nmm", "property": "effective masses", "method": {"name": "r²SCAN without spin–orbit coupling or phonons, as the bare bands' conductivity masses, averaged over each edge's carriers at 300 K", "program": "Our DFT code and BoltzTraP2 26.3.1", "known_error": "We have no test with 4f electrons in the core, and in our tests against HSE06 with spin–orbit coupling, r²SCAN's mean masses were 8% off for the electrons of 12 semiconductors and 13% off for the holes of nine, which were mostly too light."}, "notes": ["A carrier's mass is the harmonic mean over directions.", "The distance to the next band is the least at one k-point, among the states within 0.1 eV of the edge.", "Spin–orbit coupling on its heavy atoms can change the masses markedly.", "Real 4f levels, which are left out, can lie within the gap, and then take the place of a band edge.", "Coordinates of k are in the reciprocal axes of the conventional cell.", "The remaining notes are on the crystal's structure and ground state.", "Pm is calculated as trivalent, with its 4f electrons held in the core, so their moment and levels are left out. Its PAW file is pslibrary's, regenerated with an added f projector that was set by agreement with VASP.", "With spin–orbit coupling a gap in r²SCAN is usually too narrow, so it needn't be nearer the real one than the gap without.", "The ground state's values with spin–orbit coupling are our DFT code's without it, plus the changes that VASP finds in r²SCAN, since our DFT code can't add it with our PAW files that hold 4f electrons in the core."], "caution": "The crystal's structure or ground state is in some doubt; see the notes after the results.", "values": {"electron_mass_mₑ": 0.2, "electron_masses_by_direction_mₑ": {"in the ab plane": 0.14, "along c": 2.1}, "electron_density_of_states_mass_mₑ": 0.32, "effective_density_of_conduction_states_at_300_K_per_cm3": 4.5e+18, "conduction_bottom_at": "Γ", "distance_to_the_next_conduction_band_eV": 0.91, "hole_mass_mₑ": 0.34, "hole_masses_by_direction_mₑ": {"in the ab plane": 0.24, "along c": 1.9}, "hole_density_of_states_mass_mₑ": 2.6, "effective_density_of_valence_states_at_300_K_per_cm3": 1.1e+20, "valence_top_at": "near k = (0.17, 0, 0)", "distance_to_the_next_valence_band_eV": 0.0}, "structure": {"origin_choice": 2, "cell": {"a": 4.148, "c": 9.533}, "sites": [["Pm", "2c", 0.25, 0.25, 0.3844], ["Zn", "2a", 0.75, 0.25, 0], ["Sb", "2c", 0.25, 0.25, 0.8175], ["O", "2b", 0.75, 0.25, 0.5]], "relaxed_in": "r²SCAN", "starting_structure": "a guess, made by putting other elements into another crystal's structure, and relaxing or resizing it with learned potentials"}, "ground_state": {"method": "r²SCAN", "program": "our DFT code", "energy_above_hull_meV_per_atom": 0, "magnetic_order_without_4f_moments": "none"}, "notes_on_the_results": {"notes": ["The valence band comes within 0.02 eV of its top at Γ too.", "The remaining notes are on the crystal's structure and ground state.", "The ground state's band edges weren't searched for again with spin–orbit coupling, so its gap with that may be too wide.", "Without spin–orbit coupling, a narrow gap in r²SCAN of a compound of Sb, Te, Hg or Tl can be too wide as well as too narrow."]}, "run_times": {"this_property": ["Our DFT code, r²SCAN single point with band energies, 3 runs (8 atoms, 128 k-points): from 9 s (bands at 1 k-point) to 33 s (bands at 156 k-points) on 4 vCPUs (Intel Xeon), summing to 54 s.", "Our DFT code, r²SCAN single point with band energies, 4 runs (8 atoms, 128 k-points): from 8 s (bands at 253 k-points) to 10 s (bands at 247 k-points) on 16 vCPUs (Intel Xeon), summing to 36 s.", "BoltzTraP2, band interpolation and Boltzmann transport (8 atoms, 4 bands, 664 irreducible k-points): 15 s on 4 vCPUs (AMD EPYC).", "Together these used 14 vCPU-minutes."]}}